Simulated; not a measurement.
{"material": "R-3m BaTiF₆(11-20) on I4₁22 CdAs₂(100)", "family": "junctions of semiconductors and insulators", "design": {"substrate": "CdAs2", "film": "BaTiF6", "fit": 1}, "method": "One abrupt interface between two stoichiometric slabs in vacuum, at 0 K, with the film strained to the substrate. Indices are on the axes of each space group's standard setting. Each crystal was relaxed beforehand in r²SCAN+rVV10 in VASP. The learned potential PET-MAD ranked its faces and endings, and with D3 chose the arrangement, and but for magnetic metals and some other magnets set the film's thinning and inner displacements and each slab's far face, which DFT holds as they are. r²SCAN+rVV10 in our DFT code (PAW, 480 eV, dipole correction) relaxed up to 6 Å on each side of the interface, and the same atoms of each slab alone, for up to three pairs of endings. The values are those of the pair with the highest work of separation less the cost of its two cuts, which is the potential's less what the bare slabs gain in DFT. Band edges are those of the unstrained bulk crystals in HSE06, plus any spin–orbit shift from r²SCAN in VASP, lined up by the atoms' potentials in each slab's middle, and followed to the interface along any field there.", "check_against_measurements": {"summary": "The valence offsets were compared with published measurements on 103 pairs, whatever face was measured, and the conduction offsets on 40, many of them derived from measured gaps. They were 0.91 and 0.93 eV off (root mean square). Half of the valence offsets were within 0.38 eV, but 19 missed by over 1 eV, and the worst by 3.9 eV. Sorted afterwards, those with a face that is said to be made neutral by a partly filled plane, or with a warning of a field, did no better than predicting no change, and those with a gap of over 6 eV were about 1.2 eV off. The work and the dipole are unchecked. About a fifth of the library was added after this comparison: most of its magnets, ordered alloys and semimetals, every crystal of over 24 atoms, and those with Pr, Nd or a noble gas.", "properties": {"valence offset": {"bar": "missed, with a mean error in a change of 0.92 eV, against a bar of 0.35 and 1.76 for predicting no change", "least_change_taken_as_resolved": "0.95 eV"}, "conduction offset": {"bar": "missed, with a mean error in a change of 0.70 eV, against a bar of 0.35 and 1.42 for predicting no change", "least_change_taken_as_resolved": "0.95 eV"}}}, "known_limit": "Our DFT code often warns that a k-mesh, which is shifted off Γ, lacks the crystal's symmetry. For 107 bulk crystals with that warning, the HSE06 gaps were within 0.1 eV of VASP's. Its effect on the slabs is untested.", "warnings": ["Nothing tests how far the two crystals would react in time, or whether this interface could be grown. Other faces, endings or oxygen contents can give very different values."], "caution": "Some of these results are doubtful; see the notes after them.", "substrate": {"formula": "CdAs2", "space_group": "I4_122", "lattice_lengths_A": [7.997, 7.997, 4.701], "face": "(100)", "cells_in_the_ending": 1, "outer_planes_before_relaxing": "Cd, As at 0.5 Å, As₂ at 2.0 Å (the cut goes through a plane of Cd₂, and leaves it partly filled, with Cd)", "on_the_relaxed_bare_face": "each element's outermost atom lies at a depth of 0.0 Å for Cd and 0.4 Å for As", "hse06_gap_eV": 0.91, "r2scan_rvv10_gap_without_spin_orbit_coupling_eV": 0.6, "spin_orbit_coupling_included": true, "bare_ionisation_energy_eV": 4.84, "bare_electron_affinity_eV": 3.94}, "film": {"formula": "BaTiF6", "space_group": "R-3m", "lattice_lengths_A": [7.346, 7.346, 7.177], "face": "(11-20)", "cells_in_the_ending": 1, "outer_planes_before_relaxing": "F₂, BaTiF₂ at 1.3 Å, F₂ at 2.6 Å", "on_the_relaxed_bare_face": "each element's outermost atom lies at a depth of 0.0 Å for F, 1.3 Å for Ti and 1.6 Å for Ba", "note": "The lattice lengths are the unstrained crystal's, and the bare levels the strained film's.", "hse06_gap_eV": 6.64, "r2scan_rvv10_gap_without_spin_orbit_coupling_eV": 4.98, "spin_orbit_coupling_included": true, "bare_ionisation_energy_eV": 10.65, "bare_electron_affinity_eV": 4.02}, "fit": "4 cells of BaTiF₆(11-20) on 3 of CdAs₂(100), with [1-10-1] along [01-1], in 112.8 Å² and 268 atoms; the film is strained by −2.7% and −4.8% in the plane and +3.1% along its normal", "values": {"valence_offset_eV": -5.89, "conduction_offset_eV": -0.16, "work_of_separation_J_per_m2": 0.24, "shortest_distance_across_A": 2.43, "interface_dipole_eV": -0.08, "alignment": "staggered (type II), with the lower conduction edge in BaTiF₆ and the higher valence edge in CdAs₂"}, "standard_errors": {"valence_offset_eV": 0.2, "conduction_offset_eV": 0.2, "interface_dipole_eV": 0.2}, "definitions": {"valence_offset_eV": "The film's valence edge less the substrate's.", "conduction_offset_eV": "The film's conduction edge less the substrate's.", "work_of_separation_J_per_m2": "The energy to part the interface into two relaxed slabs, with the film still strained.", "shortest_distance_across_A": "The shortest distance between an atom of the substrate and one of the film.", "interface_dipole_eV": "How far joining raises the film's levels against the substrate's, from where a common vacuum level puts them.", "standard_errors": "Rough allowances for tied endings, a field in a slab, charge in r²SCAN's bands or a semimetal's gap on the k-mesh. They aren't statistical, and leave out the method's own error."}, "search": ["the learned potential PET-MAD, with D3's dispersion, relaxed 32 placings, and has a work of separation of 0.48 J/m² for this one", "CdAs₂ ends, before relaxing and in one cell of its face, in Cd, As at 0.5 Å, As₂ at 2.0 Å (the cut goes through a plane of Cd₂, and leaves it partly filled, with Cd)", "BaTiF₆ ends, before relaxing and in one cell of its face, in F₂, BaTiF₂ at 1.3 Å, F₂ at 2.6 Å"], "other_endings": [], "bonding": "shortest distance across 2.43 Å (F–Cd, the film's atom first); contacts within 1.17 times their covalent radii and 0.7 Å of both atoms' shortest: none", "structure": {"cell_A": [[4.701, 7.997, 0.0], [-9.402, 7.997, 0.0], [0.0, 0.0, 57.6]], "symbols": "Cd As As As As Cd Cd As As As As Cd Cd As As As As Cd Cd As As As As Cd Cd As As As As Cd Cd As As As As Cd Cd As As As As Cd Cd As As As As Cd Cd As As As As Cd Cd As As As As Cd Cd As As As As Cd Cd As As As As Cd Cd As As As As Cd Cd As As As As Cd Cd As As As As Cd Cd As As As As Cd Cd As As As As Cd Cd As As As As Cd F F Ba Ti F F F F F F Ba Ti F F F F F F Ba Ti F F F F F F Ba Ti F F F F F F Ba Ti F F F F F F Ba Ti F F F F F F Ba Ti F F F F F F Ba Ti F F F F F F Ba Ti F F F F F F Ba Ti F F F F F F Ba Ti F F F F F F Ba Ti F F F F F F Ba Ti F F F F F F Ba Ti F F F F F F Ba Ti F F F F F F Ba Ti F F F F F F Ba Ti F F F F F F Ba Ti F F F F F F Ba Ti F F F F F F Ba Ti F F F F", "substrate_atoms": 108, "positions_from_the_learned_potential_A": [[0.08, 8.5, 7.04], [-2.71, 10.2, 7.12], [-4.11, 11.6, 8.56], [-1.85, 8.55, 8.74], [-0.54, 10.09, 10.13], [-2.4, 12.06, 10.55], [-3.61, 8.09, 10.81], [-5.29, 5.99, 11.17], [-6.46, 7.51, 12.67], [-4.11, 12.48, 12.67], [-2.94, 13.99, 14.19], [-0.0, 8.0, 14.67], [-1.18, 12.0, 14.67], [-2.94, 10.0, 15.16], [-4.11, 11.51, 16.67], [-1.76, 8.48, 16.67], [-0.59, 10.0, 18.19], [-2.35, 12.0, 18.67], [-3.53, 8.0, 18.67], [-5.29, 6.0, 19.15], [-6.46, 7.51, 20.67], [-4.11, 12.48, 20.67], [-2.94, 13.99, 22.18], [-0.0, 8.0, 22.67], [-1.18, 12.0, 22.67], [-2.94, 10.0, 23.15], [-4.11, 11.51, 24.67], [-1.76, 8.48, 24.67], [-0.55, 9.97, 26.16], [-2.33, 11.94, 26.68], [-3.64, 7.95, 26.56], [-5.35, 5.98, 27.2], [-6.45, 7.52, 28.75], [-4.02, 12.46, 28.78], [-3.0, 14.11, 30.27], [-0.87, 12.66, 30.65], [-4.62, 8.5, 7.04], [-7.41, 10.2, 7.12], [0.59, 3.61, 8.56], [-6.55, 8.55, 8.74], [-5.24, 10.09, 10.13], [2.3, 4.06, 10.55], [-8.31, 8.09, 10.81], [-5.29, 13.99, 11.17], [2.94, 7.51, 12.67], [0.59, 4.48, 12.67], [1.76, 6.0, 14.19], [-4.7, 8.0, 14.67], [-5.88, 12.0, 14.67], [-7.64, 10.0, 15.16], [0.59, 3.51, 16.67], [-6.46, 8.48, 16.67], [-5.29, 10.0, 18.19], [2.35, 4.0, 18.67], [-8.23, 8.0, 18.67], [-5.29, 13.99, 19.15], [2.94, 7.51, 20.67], [0.59, 4.48, 20.67], [1.76, 6.0, 22.18], [-4.7, 8.0, 22.67], [-5.88, 12.0, 22.67], [-7.64, 10.0, 23.15], [0.59, 3.51, 24.67], [-6.46, 8.48, 24.67], [-5.32, 10.02, 26.16], [2.32, 4.03, 26.73], [-8.22, 7.97, 26.81], [-5.33, 13.97, 27.34], [2.96, 7.52, 28.87], [0.45, 4.42, 28.64], [1.73, 5.89, 30.17], [-5.85, 12.05, 30.63], [0.08, 0.51, 7.04], [1.99, 10.2, 7.12], [-4.11, 3.61, 8.56], [2.85, 8.55, 8.74], [-0.54, 2.1, 10.13], [-2.4, 4.06, 10.55], [1.09, 8.09, 10.81], [-0.59, 5.99, 11.17], [-1.76, 7.51, 12.67], [-4.11, 4.48, 12.67], [-2.94, 6.0, 14.19], [4.7, 8.0, 14.67], [-1.18, 4.0, 14.67], [1.76, 10.0, 15.16], [-4.11, 3.51, 16.67], [2.94, 8.48, 16.67], [-0.59, 2.0, 18.19], [-2.35, 4.0, 18.67], [1.18, 8.0, 18.67], [-0.59, 6.0, 19.15], [-1.76, 7.51, 20.67], [-4.11, 4.48, 20.67], [-2.94, 6.0, 22.18], [4.7, 8.0, 22.67], [-1.18, 4.0, 22.67], [1.76, 10.0, 23.15], [-4.11, 3.51, 24.67], [2.94, 8.48, 24.67], [-0.57, 1.98, 26.16], [-2.25, 4.07, 26.57], [1.3, 8.03, 26.84], [-0.55, 6.07, 27.13], [-1.77, 7.78, 28.42], [-3.9, 4.64, 28.65], [-3.19, 6.57, 29.97], [-0.82, 6.02, 30.68], [-6.94, 8.21, 50.56], [-7.05, 10.97, 50.54], [-2.9, 10.58, 49.09], [-7.02, 9.58, 49.36], [0.52, 1.76, 49.37], [-5.15, 9.41, 49.31], [-6.99, 10.85, 47.95], [-7.08, 8.29, 47.97], [-0.56, 1.27, 46.74], [-4.04, 9.92, 46.72], [-5.84, 11.58, 45.43], [-4.08, 8.59, 45.43], [-5.92, 8.75, 45.44], [1.29, 2.42, 45.42], [-4.08, 9.89, 44.1], [-0.57, 1.27, 44.11], [-7.02, 8.28, 42.98], [-7.0, 10.9, 42.97], [-2.9, 10.59, 41.65], [-7.01, 9.58, 41.65], [0.55, 1.75, 41.66], [-5.17, 9.42, 41.63], [-7.02, 10.89, 40.32], [-7.03, 8.27, 40.33], [-0.55, 1.28, 39.19], [-4.06, 9.9, 39.18], [-5.87, 11.59, 37.97], [-4.14, 8.58, 37.89], [-5.99, 8.8, 37.9], [1.23, 2.43, 37.65], [-4.24, 9.85, 36.5], [-0.7, 1.24, 36.58], [-6.96, 8.54, 35.1], [-6.81, 11.04, 34.62], [0.52, 4.6, 34.35], [-7.01, 9.54, 33.52], [0.54, 1.83, 33.62], [-5.13, 9.37, 33.4], [-7.01, 10.63, 31.96], [-7.05, 7.97, 32.59], [-4.59, 12.21, 50.56], [-4.7, 14.97, 50.54], [-5.25, 6.58, 49.09], [-4.67, 13.58, 49.36], [2.87, 5.76, 49.37], [-2.8, 13.41, 49.31], [-4.64, 14.84, 47.95], [-4.73, 12.29, 47.97], [1.79, 5.27, 46.74], [-6.39, 5.92, 46.72], [-8.19, 7.59, 45.43], [-1.73, 12.58, 45.43], [-3.57, 12.75, 45.44], [3.64, 6.42, 45.42], [-6.43, 5.89, 44.1], [1.78, 5.27, 44.11], [-4.67, 12.28, 42.98], [-4.65, 14.9, 42.97], [-5.25, 6.59, 41.65], [-4.66, 13.58, 41.65], [2.9, 5.75, 41.66], [-2.82, 13.42, 41.63], [-4.67, 14.89, 40.32], [-4.68, 12.27, 40.33], [1.8, 5.28, 39.19], [-6.41, 5.9, 39.18], [-8.24, 7.59, 37.94], [-1.78, 12.58, 37.89], [-3.62, 12.81, 37.92], [3.59, 6.41, 37.7], [-6.56, 5.88, 36.5], [1.64, 5.17, 36.64], [-4.68, 12.41, 35.36], [-4.47, 15.0, 35.23], [2.93, 8.63, 34.24], [-4.72, 13.67, 33.98], [2.82, 5.82, 34.16], [-2.88, 13.38, 33.74], [-4.95, 14.96, 32.7], [-4.86, 12.25, 32.69], [1.29, 10.21, 50.56], [-3.53, 4.98, 50.54], [0.62, 4.59, 49.09], [-3.49, 3.58, 49.36], [-0.66, 11.75, 49.37], [-1.62, 3.42, 49.31], [-3.47, 4.85, 47.95], [1.15, 10.29, 47.97], [-1.74, 11.26, 46.74], [-0.51, 3.93, 46.72], [-2.31, 5.59, 45.43], [-0.55, 2.59, 45.43], [-2.39, 2.75, 45.44], [-4.59, 4.42, 45.42], [-0.55, 3.89, 44.1], [-1.74, 11.27, 44.11], [1.21, 10.28, 42.98], [-3.47, 4.9, 42.97], [0.62, 4.59, 41.65], [-3.49, 3.59, 41.65], [-0.63, 11.75, 41.66], [-1.65, 3.42, 41.63], [-3.49, 4.89, 40.32], [1.2, 10.27, 40.33], [-1.73, 11.28, 39.19], [-0.53, 3.9, 39.18], [-2.36, 5.59, 37.94], [-0.61, 2.59, 37.9], [-2.45, 2.78, 37.92], [-4.65, 4.4, 37.65], [-0.7, 3.88, 36.51], [-1.93, 11.19, 36.64], [1.33, 10.48, 35.33], [-3.27, 5.05, 34.97], [-5.31, 6.61, 34.28], [-3.56, 3.58, 33.86], [-0.71, 11.77, 34.18], [-1.72, 3.45, 33.52], [-4.02, 4.78, 32.42], [1.0, 10.12, 32.76], [-1.06, 6.21, 50.56], [-1.18, 8.98, 50.54], [2.97, 8.58, 49.09], [-1.14, 7.58, 49.36], [-3.01, 7.75, 49.37], [0.73, 7.42, 49.31], [-1.12, 8.85, 47.95], [-1.2, 6.29, 47.97], [-4.09, 7.27, 46.74], [1.84, 7.92, 46.72], [0.04, 9.59, 45.43], [1.8, 6.59, 45.43], [-0.04, 6.75, 45.44], [-2.24, 8.42, 45.42], [1.8, 7.89, 44.1], [-4.09, 7.27, 44.11], [-1.14, 6.28, 42.98], [-1.12, 8.9, 42.97], [2.97, 8.59, 41.65], [-1.14, 7.59, 41.65], [-2.98, 7.75, 41.66], [0.7, 7.42, 41.63], [-1.14, 8.89, 40.32], [-1.15, 6.27, 40.33], [-4.08, 7.28, 39.19], [1.82, 7.9, 39.18], [-0.01, 9.58, 37.95], [1.75, 6.59, 37.89], [-0.09, 6.8, 37.93], [-2.31, 8.41, 37.66], [1.7, 7.86, 36.5], [-4.27, 7.18, 36.64], [-1.03, 6.48, 35.46], [-0.89, 9.07, 35.21], [-3.02, 10.6, 34.32], [-1.16, 7.68, 34.03], [-3.01, 7.84, 34.3], [0.67, 7.42, 33.69], [-1.44, 8.84, 32.63], [-1.33, 6.12, 32.94]], "relaxed_positions_A": [[0.08, 8.5, 7.04], [-2.71, 10.2, 7.12], [-4.11, 11.6, 8.56], [-1.85, 8.55, 8.74], [-0.54, 10.09, 10.13], [-2.4, 12.06, 10.55], [-3.61, 8.09, 10.81], [-5.29, 5.99, 11.17], [-6.46, 7.51, 12.67], [-4.11, 12.48, 12.67], [-2.94, 13.99, 14.19], [0.0, 8.0, 14.67], [-1.18, 12.0, 14.67], [-2.94, 10.0, 15.16], [-4.11, 11.51, 16.67], [-1.76, 8.48, 16.67], [-0.59, 10.0, 18.19], [-2.35, 12.0, 18.67], [-3.53, 8.0, 18.67], [-5.29, 6.0, 19.15], [-6.46, 7.51, 20.67], [-4.11, 12.48, 20.67], [-2.94, 13.99, 22.18], [0.0, 8.0, 22.67], [-1.18, 12.0, 22.67], [-2.94, 10.0, 23.15], [-4.11, 11.51, 24.67], [-1.76, 8.48, 24.67], [-0.56, 9.98, 26.18], [-2.32, 12.01, 26.59], [-3.55, 8.05, 26.71], [-5.38, 6.04, 27.14], [-6.47, 7.54, 28.77], [-4.08, 12.44, 28.7], [-3.13, 14.11, 30.23], [-1.14, 12.48, 30.3], [-4.62, 8.5, 7.04], [-7.41, 10.2, 7.12], [0.59, 3.61, 8.56], [-6.55, 8.55, 8.74], [-5.24, 10.09, 10.13], [2.3, 4.06, 10.55], [-8.31, 8.09, 10.81], [-5.29, 13.99, 11.17], [2.94, 7.51, 12.67], [0.59, 4.48, 12.67], [1.76, 6.0, 14.19], [-4.7, 8.0, 14.67], [-5.88, 12.0, 14.67], [-7.64, 10.0, 15.16], [0.59, 3.51, 16.67], [-6.46, 8.48, 16.67], [-5.29, 10.0, 18.19], [2.35, 4.0, 18.67], [-8.23, 8.0, 18.67], [-5.29, 13.99, 19.15], [2.94, 7.51, 20.67], [0.59, 4.48, 20.67], [1.76, 6.0, 22.18], [-4.7, 8.0, 22.67], [-5.88, 12.0, 22.67], [-7.64, 10.0, 23.15], [0.59, 3.51, 24.67], [-6.46, 8.48, 24.67], [-5.31, 10.01, 26.18], [2.37, 4.1, 26.57], [-8.21, 8.02, 26.81], [-5.37, 14.03, 27.3], [2.97, 7.57, 28.88], [0.6, 4.49, 28.67], [1.58, 6.11, 30.29], [-5.94, 12.36, 30.55], [0.08, 0.51, 7.04], [1.99, 10.2, 7.12], [-4.11, 3.61, 8.56], [2.85, 8.55, 8.74], [-0.54, 2.1, 10.13], [-2.4, 4.06, 10.55], [1.09, 8.09, 10.81], [-0.59, 5.99, 11.17], [-1.76, 7.51, 12.67], [-4.11, 4.48, 12.67], [-2.94, 6.0, 14.19], [4.7, 8.0, 14.67], [-1.18, 4.0, 14.67], [1.76, 10.0, 15.16], [-4.11, 3.51, 16.67], [2.94, 8.48, 16.67], [-0.59, 2.0, 18.19], [-2.35, 4.0, 18.67], [1.18, 8.0, 18.67], [-0.59, 6.0, 19.15], [-1.76, 7.51, 20.67], [-4.11, 4.48, 20.67], [-2.94, 6.0, 22.18], [4.7, 8.0, 22.67], [-1.18, 4.0, 22.67], [1.76, 10.0, 23.15], [-4.11, 3.51, 24.67], [2.94, 8.48, 24.67], [-0.58, 1.99, 26.18], [-2.25, 4.12, 26.5], [1.29, 8.07, 26.87], [-0.59, 6.09, 27.19], [-1.75, 7.76, 28.63], [-3.94, 4.64, 28.6], [-3.25, 6.5, 30.06], [-1.21, 5.06, 30.47], [-6.88, 8.21, 50.41], [-6.99, 10.98, 50.39], [-2.84, 10.58, 48.94], [-6.96, 9.58, 49.21], [0.58, 1.76, 49.22], [-5.09, 9.42, 49.16], [-6.93, 10.85, 47.79], [-7.01, 8.29, 47.82], [-0.5, 1.27, 46.59], [-3.98, 9.92, 46.57], [-5.78, 11.59, 45.28], [-4.01, 8.59, 45.28], [-5.85, 8.75, 45.29], [1.35, 2.42, 45.27], [-4.02, 9.89, 43.95], [-0.5, 1.27, 43.96], [-6.95, 8.28, 42.83], [-6.93, 10.9, 42.81], [-2.84, 10.59, 41.5], [-6.95, 9.59, 41.5], [0.61, 1.75, 41.51], [-5.11, 9.42, 41.48], [-6.95, 10.89, 40.17], [-6.97, 8.27, 40.18], [-0.49, 1.28, 39.04], [-4.0, 9.9, 39.03], [-5.84, 11.59, 37.67], [-4.11, 8.58, 37.73], [-5.95, 8.83, 37.84], [1.26, 2.41, 37.51], [-4.2, 9.83, 36.32], [-0.73, 1.2, 36.48], [-6.84, 8.49, 35.23], [-6.78, 11.03, 34.97], [0.6, 4.62, 34.11], [-7.0, 9.62, 33.73], [0.55, 1.85, 33.98], [-5.14, 9.42, 33.47], [-7.17, 10.89, 32.37], [-7.17, 8.12, 32.71], [-4.53, 12.21, 50.41], [-4.64, 14.97, 50.39], [-5.19, 6.59, 48.94], [-4.61, 13.58, 49.21], [2.93, 5.76, 49.22], [-2.74, 13.41, 49.16], [-4.58, 14.85, 47.79], [-4.66, 12.29, 47.82], [1.85, 5.27, 46.59], [-6.33, 5.92, 46.57], [-8.13, 7.59, 45.28], [-1.66, 12.58, 45.28], [-3.5, 12.75, 45.29], [3.7, 6.42, 45.27], [-6.37, 5.89, 43.95], [1.85, 5.27, 43.96], [-4.6, 12.28, 42.83], [-4.58, 14.9, 42.81], [-5.19, 6.59, 41.5], [-4.6, 13.58, 41.5], [2.96, 5.75, 41.51], [-2.76, 13.42, 41.48], [-4.6, 14.89, 40.17], [-4.62, 12.27, 40.18], [1.86, 5.28, 39.04], [-6.35, 5.9, 39.03], [-8.19, 7.6, 37.68], [-1.76, 12.59, 37.73], [-3.59, 12.83, 37.83], [3.61, 6.4, 37.52], [-6.54, 5.84, 36.33], [1.59, 5.17, 36.52], [-4.54, 12.43, 35.31], [-4.39, 15.04, 35.13], [2.94, 8.62, 34.07], [-4.65, 13.67, 33.9], [2.9, 5.82, 34.21], [-2.82, 13.39, 33.64], [-4.96, 14.93, 32.61], [-4.84, 12.21, 32.71], [1.35, 10.21, 50.41], [-3.46, 4.98, 50.39], [0.69, 4.59, 48.94], [-3.43, 3.58, 49.21], [-0.6, 11.75, 49.22], [-1.56, 3.42, 49.16], [-3.41, 4.85, 47.79], [1.21, 10.29, 47.82], [-1.68, 11.26, 46.59], [-0.45, 3.93, 46.57], [-2.25, 5.59, 45.28], [-0.49, 2.59, 45.28], [-2.33, 2.75, 45.29], [-4.52, 4.42, 45.27], [-0.49, 3.89, 43.95], [-1.68, 11.27, 43.96], [1.27, 10.28, 42.83], [-3.41, 4.9, 42.81], [0.69, 4.59, 41.5], [-3.43, 3.59, 41.5], [-0.57, 11.75, 41.51], [-1.59, 3.42, 41.48], [-3.43, 4.89, 40.17], [1.26, 10.27, 40.18], [-1.67, 11.28, 39.04], [-0.47, 3.9, 39.03], [-2.32, 5.6, 37.66], [-0.58, 2.59, 37.73], [-2.41, 2.83, 37.85], [-4.62, 4.39, 37.49], [-0.67, 3.84, 36.33], [-1.96, 11.16, 36.53], [1.43, 10.48, 35.34], [-3.18, 5.06, 35.0], [-5.25, 6.63, 34.06], [-3.51, 3.6, 33.85], [-0.63, 11.81, 34.26], [-1.67, 3.42, 33.45], [-3.91, 4.78, 32.48], [0.98, 10.1, 32.82], [-1.0, 6.21, 50.41], [-1.11, 8.98, 50.39], [3.04, 8.58, 48.94], [-1.08, 7.58, 49.21], [-2.95, 7.76, 49.22], [0.79, 7.42, 49.16], [-1.06, 8.85, 47.79], [-1.14, 6.3, 47.82], [-4.03, 7.27, 46.59], [1.9, 7.92, 46.57], [0.1, 9.59, 45.28], [1.86, 6.59, 45.28], [0.02, 6.75, 45.29], [-2.17, 8.42, 45.27], [1.86, 7.89, 43.95], [-4.03, 7.27, 43.96], [-1.08, 6.28, 42.83], [-1.06, 8.9, 42.81], [3.04, 8.59, 41.5], [-1.08, 7.59, 41.5], [-2.92, 7.75, 41.51], [0.76, 7.42, 41.48], [-1.08, 8.89, 40.17], [-1.09, 6.27, 40.18], [-4.02, 7.28, 39.04], [1.88, 7.9, 39.03], [0.03, 9.59, 37.68], [1.77, 6.59, 37.73], [-0.06, 6.83, 37.85], [-2.27, 8.4, 37.51], [1.7, 7.84, 36.34], [-4.3, 7.17, 36.52], [-0.95, 6.49, 35.36], [-0.84, 9.06, 35.07], [-2.92, 10.62, 34.11], [-1.13, 7.65, 33.87], [-2.97, 7.85, 34.24], [0.7, 7.39, 33.57], [-1.45, 8.88, 32.54], [-1.36, 6.11, 32.86]], "largest_force_eV_per_A": 0.076}, "notes_on_the_results": {"warnings": ["CdAs₂'s bare levels, and so the dipole, are those of its partly filled plane, and may be far from a real surface's. So may the line-up, where the crystals hardly bond.", "In the slab of BaTiF₆, the elements' potentials have shifted from the bulk's by amounts that differ by 0.48 eV, and their mean places its edges.", "In r²SCAN's narrower gaps the two crystals' bands overlap, so charge that passes between them may make the offsets too small.", "Alone, the slab of CdAs₂ has rearranged, moving an atom of Cd by 2.4 Å. Its bare levels are that slab's, and the work is measured against it."]}, "run_times": ["structure search with the learned potential PET-MAD and D3 (268 atoms): 500 s on 16 vCPUs (Intel Xeon).", "r²SCAN+rVV10 potentials and edges of a bulk crystal in our DFT code, 2 runs (6 to 8 atoms): 5 to 7 s each on 16 vCPUs (AMD EPYC).", "HSE06 band edges of a bulk crystal in our DFT code, 2 runs (6 to 8 atoms): 7 to 24 s each on 16 vCPUs (AMD EPYC).", "r²SCAN+rVV10 relaxation of a slab in our DFT code, 4 runs (108 to 268 atoms): 251 to 4,008 s each on 16 vCPUs (Intel Xeon).", "r²SCAN+rVV10 single point of a slab in our DFT code, 3 runs (108 to 268 atoms): 100 to 825 s each on 16 vCPUs (AMD EPYC, Intel Xeon)."]}